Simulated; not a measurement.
{"material": "P-3m1 SrMg₂N₂(10-11) on P3₁21 B₂O₃(01-11)", "family": "junctions of semiconductors and insulators", "design": {"substrate": "B2O3", "film": "SrMg2N2", "fit": 1}, "method": "One abrupt interface between two stoichiometric slabs in vacuum, at 0 K, with the film strained to the substrate. Indices are on the axes of each space group's standard setting. Each crystal was relaxed beforehand in r²SCAN+rVV10 in VASP. The learned potential PET-MAD ranked its faces and endings, and with D3 chose the arrangement, and but for magnetic metals and some other magnets set the film's thinning and inner displacements and each slab's far face, which DFT holds as they are. r²SCAN+rVV10 in our DFT code (PAW, 480 eV, dipole correction) relaxed up to 6 Å on each side of the interface, and the same atoms of each slab alone, for up to three pairs of endings. The values are those of the pair with the highest work of separation less the cost of its two cuts, which is the potential's less what the bare slabs gain in DFT. Band edges are those of the unstrained bulk crystals in HSE06, plus any spin–orbit shift from r²SCAN in VASP, lined up by the atoms' potentials in each slab's middle, and followed to the interface along any field there.", "check_against_measurements": {"summary": "The valence offsets were compared with published measurements on 103 pairs, whatever face was measured, and the conduction offsets on 40, many of them derived from measured gaps. They were 0.91 and 0.93 eV off (root mean square). Half of the valence offsets were within 0.38 eV, but 19 missed by over 1 eV, and the worst by 3.9 eV. Sorted afterwards, those with a face that is said to be made neutral by a partly filled plane, or with a warning of a field, did no better than predicting no change, and those with a gap of over 6 eV were about 1.2 eV off. The work and the dipole are unchecked. About a fifth of the library was added after this comparison: most of its magnets, ordered alloys and semimetals, every crystal of over 24 atoms, and those with Pr, Nd or a noble gas.", "properties": {"valence offset": {"bar": "missed, with a mean error in a change of 0.92 eV, against a bar of 0.35 and 1.76 for predicting no change", "least_change_taken_as_resolved": "0.95 eV"}, "conduction offset": {"bar": "missed, with a mean error in a change of 0.70 eV, against a bar of 0.35 and 1.42 for predicting no change", "least_change_taken_as_resolved": "0.95 eV"}}}, "warnings": ["Nothing tests how far the two crystals would react in time, or whether this interface could be grown. Other faces, endings or oxygen contents can give very different values."], "substrate": {"formula": "B2O3", "space_group": "P3_121", "lattice_lengths_A": [4.324, 4.324, 8.191], "face": "(01-11)", "cells_in_the_ending": 1, "outer_planes_before_relaxing": "BO₂, O at 0.6 Å, B₂O₂ at 1.1 Å, B₂O at 1.4 Å", "on_the_relaxed_bare_face": "each element's outermost atom lies at a depth of 0.0 Å for O and 0.5 Å for B", "hse06_gap_eV": 8.51, "r2scan_rvv10_gap_without_spin_orbit_coupling_eV": 7.38, "spin_orbit_coupling_included": false, "bare_ionisation_energy_eV": 9.67, "bare_electron_affinity_eV": 1.16}, "film": {"formula": "SrMg2N2", "space_group": "P-3m1", "lattice_lengths_A": [3.603, 3.603, 6.334], "face": "(10-11)", "cells_in_the_ending": 1, "outer_planes_before_relaxing": "Mg, SrN₂ at 0.8 Å, Mg at 1.7 Å, Mg at 2.8 Å", "on_the_relaxed_bare_face": "each element's outermost atom lies at a depth of 0.0 Å for Mg, 0.4 Å for Sr and 0.5 Å for N", "note": "The lattice lengths are the unstrained crystal's, and the bare levels the strained film's.", "hse06_gap_eV": 2.95, "r2scan_rvv10_gap_without_spin_orbit_coupling_eV": 2.42, "spin_orbit_coupling_included": true, "bare_ionisation_energy_eV": 3.73, "bare_electron_affinity_eV": 0.78}, "fit": "3 cells of SrMg₂N₂(10-11) on 2 of B₂O₃(01-11), with [01-1-1] along [2-1-10], in 77.9 Å² and 255 atoms; the film is strained by +5.0% and −2.8% in the plane and −0.5% along its normal", "values": {"valence_offset_eV": 4.37, "conduction_offset_eV": -1.2, "work_of_separation_J_per_m2": 1.2, "shortest_distance_across_A": 1.47, "interface_dipole_eV": -1.57, "alignment": "straddling (type I), with the lower conduction edge in SrMg₂N₂ and the higher valence edge in SrMg₂N₂"}, "standard_errors": {}, "definitions": {"valence_offset_eV": "The film's valence edge less the substrate's.", "conduction_offset_eV": "The film's conduction edge less the substrate's.", "work_of_separation_J_per_m2": "The energy to part the interface into two relaxed slabs, with the film still strained.", "shortest_distance_across_A": "The shortest distance between an atom of the substrate and one of the film.", "interface_dipole_eV": "How far joining raises the film's levels against the substrate's, from where a common vacuum level puts them."}, "search": ["the learned potential PET-MAD, with D3's dispersion, relaxed 32 placings, and has a work of separation of 1.25 J/m² for this one", "B₂O₃ ends, before relaxing and in one cell of its face, in BO₂, O at 0.6 Å, B₂O₂ at 1.1 Å, B₂O at 1.4 Å", "SrMg₂N₂ ends, before relaxing and in one cell of its face, in Mg, SrN₂ at 0.8 Å, Mg at 1.7 Å, Mg at 2.8 Å"], "other_endings": [], "bonding": "shortest distance across 1.47 Å (N–B, the film's atom first); contacts within 1.17 times their covalent radii and 0.7 Å of both atoms' shortest: N–B 2.6 per nm² at 1.47–1.50 Å, Mg–O 5.1 per nm² at 1.97–2.27 Å, Sr–O 7.7 per nm² at 2.52–3.00 Å, Mg–B 1.3 per nm² at 2.53 Å, Sr–B 1.3 per nm² at 3.18 Å", "structure": {"cell_A": [[-8.648, 0.0, 0.0], [2.162, -9.006, 0.0], [0.0, 0.0, 50.4]], "symbols": "O B O O B O B O B O B O O B O O B O O B O B O B O B O O B O O B O O B O B O B O B O O B O O B O O B O B O B O B O O B O O B O O B O B O B O B O O B O O B O O B O B O B O B O O B O O B O O B O B O B O B O O B O O B O O B O B O B O B O O B O O B O O B O B O B O B O O B O O B O O B O B O B O B O O B O Mg N Sr N Mg Mg N Sr N Mg Mg N Sr N Mg Mg N Sr N Mg Mg N Sr N Mg Mg N Sr N Mg Mg N Sr N Mg Mg N Sr N Mg Mg N Sr N Mg Mg N Sr N Mg Mg N Sr N Mg Mg N Sr N Mg Mg N Sr N Mg Mg N Sr N Mg Mg N Sr N Mg Mg N Sr N Mg Mg N Sr N Mg Mg N Sr N Mg Mg N Sr N Mg Mg N Sr N Mg Mg N Sr N Mg", "substrate_atoms": 150, "positions_from_the_learned_potential_A": [[-8.24, -1.33, 7.55], [-4.49, -0.19, 8.0], [-1.7, -7.98, 7.84], [-6.78, -3.07, 8.08], [-7.68, -2.15, 8.5], [-0.61, -4.42, 8.38], [-6.3, -4.26, 8.46], [-5.6, -0.26, 8.83], [0.18, -5.45, 8.8], [-7.1, -5.33, 8.79], [-1.44, -7.38, 9.05], [-0.34, -6.62, 9.26], [-7.99, -1.92, 9.83], [1.19, -8.74, 10.05], [-6.43, -7.83, 10.18], [-6.34, -3.14, 10.98], [-7.4, -2.28, 11.01], [-6.0, -0.16, 11.14], [-0.32, -4.58, 11.6], [-5.67, -3.78, 11.99], [-7.11, -5.89, 12.04], [0.18, -5.75, 12.08], [-7.97, -1.85, 12.19], [-6.31, -6.96, 12.37], [-0.63, -6.8, 12.43], [0.8, -8.93, 12.45], [1.84, -8.14, 12.84], [-5.96, -3.5, 13.3], [-7.45, -1.42, 13.39], [-6.38, -0.56, 13.45], [0.1, -4.7, 14.39], [-5.29, -3.84, 14.45], [-8.12, -1.76, 14.54], [-6.81, -6.13, 14.99], [0.8, -5.33, 15.39], [-0.63, -7.46, 15.41], [-6.31, -7.31, 15.46], [-5.84, -3.41, 15.62], [0.17, -8.51, 15.78], [1.54, -8.36, 15.83], [-7.85, -1.49, 15.85], [-6.81, -0.69, 16.24], [0.52, -5.06, 16.7], [-5.29, -2.97, 16.79], [0.1, -2.12, 16.85], [-6.38, -6.26, 17.79], [1.19, -5.4, 17.85], [-5.96, -3.32, 17.94], [-0.32, -7.68, 18.4], [-1.37, -6.89, 18.83], [-4.96, -0.03, 18.79], [0.16, -8.87, 18.85], [0.61, -4.93, 18.97], [0.16, -1.07, 19.14], [-7.12, -0.91, 19.24], [-5.7, -3.02, 19.23], [-0.33, -2.25, 19.66], [-5.96, -6.62, 20.14], [-7.49, -4.48, 20.11], [-6.42, -3.63, 20.23], [0.19, -7.85, 21.06], [-0.92, -7.05, 21.33], [0.45, -4.88, 21.21], [-4.66, -0.22, 21.94], [0.9, -8.41, 22.07], [-7.13, -1.67, 22.4], [0.15, -1.5, 22.25], [-1.25, -6.75, 22.63], [-6.27, -2.72, 22.54], [-4.93, -2.46, 22.77], [0.96, -4.8, 22.43], [-6.61, -4.01, 22.76], [0.67, -8.05, 23.35], [-0.12, -6.81, 23.77], [0.54, -5.49, 23.51], [-3.92, -1.33, 7.55], [-0.17, -0.19, 8.0], [-6.02, -7.98, 7.84], [-2.45, -3.07, 8.08], [-3.36, -2.15, 8.5], [-4.94, -4.42, 8.38], [-1.97, -4.26, 8.46], [-1.27, -0.26, 8.83], [-4.15, -5.45, 8.8], [-2.77, -5.33, 8.79], [-5.76, -7.38, 9.05], [-4.66, -6.62, 9.26], [-3.66, -1.92, 9.83], [-3.14, -8.74, 10.05], [-2.11, -7.83, 10.18], [-2.02, -3.14, 10.98], [-3.07, -2.28, 11.01], [-1.68, -0.16, 11.14], [-4.64, -4.58, 11.6], [-1.35, -3.78, 11.99], [-2.78, -5.89, 12.04], [-4.14, -5.75, 12.08], [-3.65, -1.85, 12.19], [-1.99, -6.96, 12.37], [-4.95, -6.8, 12.43], [-3.53, -8.93, 12.45], [-2.49, -8.14, 12.84], [-1.64, -3.5, 13.3], [-3.13, -1.42, 13.39], [-2.06, -0.56, 13.45], [-4.22, -4.7, 14.39], [-0.97, -3.84, 14.45], [-3.8, -1.76, 14.54], [-2.49, -6.13, 14.99], [-3.53, -5.33, 15.39], [-4.95, -7.46, 15.41], [-1.99, -7.31, 15.46], [-1.51, -3.41, 15.62], [-4.15, -8.51, 15.78], [-2.79, -8.36, 15.83], [-3.53, -1.49, 15.85], [-2.49, -0.69, 16.24], [-3.8, -5.06, 16.7], [-0.97, -2.97, 16.79], [-4.22, -2.12, 16.85], [-2.06, -6.26, 17.79], [-3.13, -5.4, 17.85], [-1.64, -3.32, 17.94], [-4.65, -7.68, 18.4], [-5.69, -6.89, 18.8], [-0.64, -0.04, 18.77], [-4.16, -8.87, 18.84], [-3.67, -4.96, 19.03], [-4.16, -1.07, 19.16], [-2.8, -0.91, 19.25], [-1.38, -3.03, 19.24], [-4.66, -2.23, 19.67], [-1.63, -6.66, 20.19], [-3.11, -4.56, 20.19], [-2.08, -3.64, 20.27], [-4.18, -7.83, 21.13], [-5.28, -7.0, 21.28], [-3.73, -4.99, 21.33], [-0.27, -0.32, 21.78], [-3.58, -8.39, 22.2], [-2.79, -1.57, 22.34], [-4.16, -1.39, 22.35], [-5.75, -6.7, 22.53], [-2.02, -2.71, 22.52], [-0.65, -2.55, 22.63], [-3.37, -4.88, 22.64], [-2.48, -3.88, 23.03], [-3.98, -8.1, 23.47], [-4.86, -6.88, 23.73], [-3.9, -5.64, 23.61], [-4.72, -2.44, 42.85], [-5.07, -4.5, 42.37], [-2.35, -4.47, 42.4], [-6.27, -1.29, 41.95], [-6.63, -3.34, 41.3], [-4.72, -4.9, 40.29], [-2.9, -3.99, 39.63], [-6.78, -0.82, 39.42], [-6.27, -3.71, 39.24], [-4.45, -2.78, 38.62], [-2.6, -4.32, 37.48], [-2.94, -6.41, 36.81], [-6.79, -3.25, 36.66], [-4.15, -3.1, 36.51], [-4.49, -5.19, 35.84], [-2.63, -6.7, 34.69], [-7.29, -2.78, 34.02], [-4.65, -2.63, 33.87], [-4.18, -5.48, 33.72], [-2.35, -4.57, 33.05], [-6.98, -3.08, 31.91], [-5.15, -2.16, 31.24], [-4.68, -5.01, 31.08], [-2.04, -4.86, 30.93], [-6.7, -0.94, 30.27], [-4.84, -2.49, 29.14], [-5.2, -4.62, 28.55], [-2.47, -4.5, 28.35], [-6.42, -1.23, 28.18], [-6.83, -3.32, 27.52], [-4.81, -4.73, 26.54], [-3.02, -3.9, 26.02], [-6.85, -0.96, 25.26], [-6.29, -3.53, 25.57], [-4.43, -2.81, 24.9], [-6.88, -5.44, 42.85], [1.42, -7.51, 42.37], [-4.51, -7.47, 42.4], [0.22, -4.29, 41.95], [-0.14, -6.34, 41.3], [1.77, -7.9, 40.29], [-5.06, -7.0, 39.63], [-0.29, -3.82, 39.42], [0.22, -6.71, 39.24], [-6.61, -5.78, 38.62], [-4.77, -7.32, 37.48], [-7.26, -0.4, 36.81], [-0.3, -6.26, 36.66], [-6.31, -6.1, 36.51], [-6.65, -8.19, 35.84], [-6.95, -0.69, 34.69], [-0.8, -5.78, 34.02], [-6.81, -5.63, 33.87], [-6.34, -8.49, 33.72], [-4.51, -7.57, 33.05], [-0.49, -6.08, 31.91], [-7.32, -5.16, 31.24], [1.81, -8.01, 31.08], [-4.2, -7.86, 30.93], [-0.21, -3.95, 30.27], [-7.05, -5.51, 29.08], [1.31, -7.54, 28.3], [-4.71, -7.46, 28.32], [0.08, -4.32, 28.14], [-0.29, -6.38, 27.34], [1.61, -7.88, 26.05], [-5.39, -6.87, 25.15], [-0.65, -3.68, 25.21], [-0.24, -6.93, 25.24], [-6.47, -5.23, 24.57], [-0.4, -8.44, 42.85], [-2.91, -1.5, 42.37], [-0.19, -1.46, 42.4], [-1.94, -7.29, 41.95], [-4.46, -0.33, 41.3], [-2.56, -1.9, 40.29], [-0.74, -0.99, 39.63], [-2.46, -6.82, 39.42], [-4.11, -0.71, 39.24], [-0.12, -8.79, 38.62], [-0.44, -1.32, 37.48], [-0.78, -3.4, 36.81], [-4.63, -0.25, 36.66], [-1.99, -0.1, 36.51], [-2.32, -2.19, 35.84], [-0.47, -3.7, 34.69], [-2.97, -8.79, 34.02], [-0.33, -8.64, 33.87], [-2.02, -2.48, 33.72], [-0.19, -1.56, 33.05], [-4.82, -0.07, 31.91], [-0.83, -8.16, 31.24], [-2.52, -2.01, 31.08], [0.12, -1.86, 30.93], [-2.38, -6.95, 30.27], [-0.53, -8.45, 29.09], [-3.04, -1.49, 28.6], [-0.37, -1.33, 28.26], [-2.11, -7.27, 28.12], [-4.61, -0.37, 27.51], [-2.71, -1.92, 26.61], [-0.87, -1.04, 25.78], [-2.65, -6.96, 25.34], [-4.22, -0.83, 25.49], [-2.46, -0.12, 24.78]], "relaxed_positions_A": [[-8.24, -1.33, 7.55], [-4.49, -0.19, 8.0], [-1.7, -7.98, 7.84], [-6.78, -3.07, 8.08], [-7.68, -2.15, 8.5], [-0.61, -4.42, 8.38], [-6.3, -4.26, 8.46], [-5.6, -0.26, 8.83], [0.18, -5.45, 8.8], [-7.1, -5.33, 8.79], [-1.44, -7.38, 9.05], [-0.34, -6.62, 9.26], [-7.99, -1.92, 9.83], [1.19, -8.74, 10.05], [-6.43, -7.83, 10.18], [-6.34, -3.14, 10.98], [-7.4, -2.28, 11.01], [-6.0, -0.16, 11.14], [-0.32, -4.58, 11.6], [-5.67, -3.78, 11.99], [-7.11, -5.89, 12.04], [0.18, -5.75, 12.08], [-7.97, -1.85, 12.19], [-6.31, -6.96, 12.37], [-0.63, -6.8, 12.43], [0.8, -8.93, 12.45], [1.84, -8.14, 12.84], [-5.96, -3.5, 13.3], [-7.45, -1.42, 13.39], [-6.38, -0.56, 13.45], [0.1, -4.7, 14.39], [-5.29, -3.84, 14.45], [-8.12, -1.76, 14.54], [-6.81, -6.13, 14.99], [0.8, -5.33, 15.39], [-0.63, -7.46, 15.41], [-6.31, -7.31, 15.46], [-5.84, -3.41, 15.62], [0.17, -8.51, 15.78], [1.54, -8.36, 15.83], [-7.85, -1.49, 15.85], [-6.81, -0.69, 16.24], [0.52, -5.06, 16.7], [-5.29, -2.97, 16.79], [0.1, -2.12, 16.85], [-6.38, -6.26, 17.79], [1.19, -5.4, 17.85], [-5.96, -3.32, 17.94], [-0.32, -7.68, 18.4], [-1.37, -6.89, 18.83], [-4.95, -0.0, 18.83], [0.17, -8.85, 18.9], [0.62, -4.93, 18.97], [0.16, -1.06, 19.19], [-7.13, -0.9, 19.26], [-5.69, -3.02, 19.24], [-0.33, -2.25, 19.66], [-5.96, -6.61, 20.13], [-7.47, -4.5, 20.12], [-6.41, -3.64, 20.22], [0.17, -7.87, 21.05], [-0.93, -7.03, 21.34], [0.48, -4.92, 21.22], [-4.67, -0.23, 21.95], [0.86, -8.41, 22.08], [-7.13, -1.65, 22.42], [0.14, -1.5, 22.28], [-1.28, -6.73, 22.62], [-6.27, -2.71, 22.61], [-4.93, -2.44, 22.84], [0.98, -4.8, 22.45], [-6.6, -4.0, 22.76], [0.63, -8.04, 23.36], [-0.12, -6.79, 23.8], [0.54, -5.47, 23.53], [-3.92, -1.33, 7.55], [-0.17, -0.19, 8.0], [-6.02, -7.98, 7.84], [-2.45, -3.07, 8.08], [-3.36, -2.15, 8.5], [-4.94, -4.42, 8.38], [-1.97, -4.26, 8.46], [-1.27, -0.26, 8.83], [-4.15, -5.45, 8.8], [-2.77, -5.33, 8.79], [-5.76, -7.38, 9.05], [-4.66, -6.62, 9.26], [-3.66, -1.92, 9.83], [-3.14, -8.74, 10.05], [-2.11, -7.83, 10.18], [-2.02, -3.14, 10.98], [-3.07, -2.28, 11.01], [-1.68, -0.16, 11.14], [-4.64, -4.58, 11.6], [-1.35, -3.78, 11.99], [-2.78, -5.89, 12.04], [-4.14, -5.75, 12.08], [-3.65, -1.85, 12.19], [-1.99, -6.96, 12.37], [-4.95, -6.8, 12.43], [-3.53, -8.93, 12.45], [-2.49, -8.14, 12.84], [-1.64, -3.5, 13.3], [-3.13, -1.42, 13.39], [-2.06, -0.56, 13.45], [-4.22, -4.7, 14.39], [-0.97, -3.84, 14.45], [-3.8, -1.76, 14.54], [-2.49, -6.13, 14.99], [-3.53, -5.33, 15.39], [-4.95, -7.46, 15.41], [-1.99, -7.31, 15.46], [-1.51, -3.41, 15.62], [-4.15, -8.51, 15.78], [-2.79, -8.36, 15.83], [-3.53, -1.49, 15.85], [-2.49, -0.69, 16.24], [-3.8, -5.06, 16.7], [-0.97, -2.97, 16.79], [-4.22, -2.12, 16.85], [-2.06, -6.26, 17.79], [-3.13, -5.4, 17.85], [-1.64, -3.32, 17.94], [-4.65, -7.68, 18.4], [-5.68, -6.88, 18.81], [-0.63, -0.01, 18.82], [-4.16, -8.86, 18.89], [-3.67, -4.95, 19.02], [-4.16, -1.05, 19.2], [-2.8, -0.91, 19.27], [-1.38, -3.03, 19.25], [-4.66, -2.24, 19.67], [-1.62, -6.64, 20.18], [-3.11, -4.57, 20.2], [-2.07, -3.66, 20.27], [-4.19, -7.86, 21.12], [-5.29, -7.01, 21.28], [-3.74, -4.99, 21.33], [-0.31, -0.33, 21.8], [-3.59, -8.41, 22.22], [-2.79, -1.59, 22.32], [-4.15, -1.39, 22.39], [-5.76, -6.71, 22.52], [-2.02, -2.72, 22.55], [-0.64, -2.56, 22.65], [-3.38, -4.89, 22.66], [-2.47, -3.9, 23.02], [-3.99, -8.11, 23.47], [-4.88, -6.88, 23.74], [-3.91, -5.66, 23.62], [-4.74, -2.39, 42.9], [-5.09, -4.45, 42.42], [-2.37, -4.42, 42.45], [-6.28, -1.24, 42.0], [-6.64, -3.29, 41.35], [-4.74, -4.85, 40.34], [-2.92, -3.94, 39.68], [-6.8, -0.77, 39.48], [-6.29, -3.66, 39.29], [-4.46, -2.73, 38.67], [-2.62, -4.27, 37.53], [-2.96, -6.36, 36.86], [-6.81, -3.2, 36.71], [-4.17, -3.05, 36.56], [-4.5, -5.14, 35.89], [-2.65, -6.65, 34.75], [-7.31, -2.73, 34.08], [-4.67, -2.58, 33.92], [-4.19, -5.43, 33.77], [-2.37, -4.52, 33.11], [-7.0, -3.03, 31.96], [-5.17, -2.11, 31.29], [-4.7, -4.96, 31.14], [-2.06, -4.81, 30.99], [-6.72, -0.89, 30.32], [-4.86, -2.44, 29.2], [-5.22, -4.55, 28.6], [-2.48, -4.46, 28.4], [-6.45, -1.17, 28.22], [-6.85, -3.27, 27.56], [-4.82, -4.65, 26.6], [-3.04, -3.83, 26.05], [-6.9, -0.91, 25.32], [-6.31, -3.48, 25.59], [-4.46, -2.74, 24.96], [-6.9, -5.39, 42.9], [1.4, -7.46, 42.42], [-4.53, -7.42, 42.45], [0.2, -4.24, 42.0], [-0.16, -6.29, 41.35], [1.75, -7.85, 40.34], [-5.08, -6.95, 39.68], [-0.31, -3.77, 39.48], [0.2, -6.66, 39.29], [-6.63, -5.74, 38.67], [-4.78, -7.27, 37.53], [-7.28, -0.35, 36.86], [-0.32, -6.21, 36.71], [-6.33, -6.06, 36.56], [-6.67, -8.14, 35.89], [-6.97, -0.65, 34.75], [-0.82, -5.73, 34.08], [-6.83, -5.58, 33.92], [-6.36, -8.44, 33.77], [-4.53, -7.52, 33.11], [-0.51, -6.03, 31.96], [-7.33, -5.11, 31.29], [1.79, -7.96, 31.14], [-4.22, -7.81, 30.99], [-0.23, -3.9, 30.32], [-7.07, -5.45, 29.14], [1.29, -7.48, 28.34], [-4.73, -7.42, 28.39], [0.05, -4.26, 28.17], [-0.31, -6.33, 27.4], [1.59, -7.85, 26.13], [-5.42, -6.89, 25.14], [-0.68, -3.65, 25.28], [-0.25, -6.89, 25.27], [-6.52, -5.23, 24.67], [-0.42, -8.39, 42.9], [-2.93, -1.45, 42.42], [-0.2, -1.42, 42.45], [-1.96, -7.24, 42.0], [-4.48, -0.28, 41.35], [-2.57, -1.85, 40.34], [-0.76, -0.94, 39.68], [-2.47, -6.77, 39.48], [-4.13, -0.66, 39.29], [-0.14, -8.74, 38.67], [-0.46, -1.27, 37.53], [-0.8, -3.35, 36.86], [-4.64, -0.2, 36.71], [-2.01, -0.05, 36.56], [-2.34, -2.14, 35.89], [-0.49, -3.65, 34.75], [-2.98, -8.74, 34.08], [-0.35, -8.59, 33.92], [-2.03, -2.43, 33.77], [-0.21, -1.52, 33.11], [-4.83, -0.02, 31.96], [-0.85, -8.11, 31.29], [-2.53, -1.96, 31.14], [0.1, -1.81, 30.99], [-2.39, -6.9, 30.32], [-0.55, -8.4, 29.15], [-3.06, -1.44, 28.64], [-0.39, -1.3, 28.33], [-2.13, -7.22, 28.16], [-4.62, -0.32, 27.55], [-2.72, -1.87, 26.66], [-0.88, -1.01, 25.84], [-2.67, -6.94, 25.39], [-4.24, -0.76, 25.53], [-2.46, -0.07, 24.84]], "largest_force_eV_per_A": 0.177}, "run_times": ["structure search with the learned potential PET-MAD and D3 (255 atoms): 1,057 s on 16 vCPUs (AMD EPYC).", "r²SCAN+rVV10 potentials and edges of a bulk crystal in our DFT code, 2 runs (5 to 15 atoms): 5 to 6 s each on 16 vCPUs (AMD EPYC).", "HSE06 band edges of a bulk crystal in our DFT code, 2 runs (5 to 15 atoms): 9 to 14 s each on 16 vCPUs (AMD EPYC, Intel Xeon).", "r²SCAN+rVV10 relaxation of a slab in our DFT code, 3 runs (105 to 255 atoms): 87 to 1,344 s each on 16 vCPUs (Intel Xeon).", "r²SCAN+rVV10 single point of a slab in our DFT code, 3 runs (105 to 255 atoms): 114 to 489 s each on 16 vCPUs (Intel Xeon)."]}